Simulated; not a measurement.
{"series": "Adsorption of the compounds MCl3 on amorphous HfO₂ with 6.7 OH per nm², beyond DFT", "what_changes": "the central atom M", "about": "These values are gathered from the members' own records, and the series may have further members that aren't given here. A pair of members is compared in the methods that have both. The methods disagree on it if two put it in opposite orders, each by more than any stated margin, and it's otherwise too close to tell if one is within that margin. Signs are counted likewise. A percentage is null where the mean size is within the margin. Agreement between methods doesn't show that they're right.", "quantities": [{"quantity": "adsorption energy, in eV", "methods_and_checks": ["Plane-wave PAW DFT, with one adsorbate in a periodic slab's cell. A learned potential proposed the poses, r²SCAN+rVV10 relaxed the best, and the other functionals took its lowest structure, which they relaxed again on metals and left as it was elsewhere, so another form may be lower in them. Each value is for the lowest structure found in which the adsorbate stays whole, counted from the clean slab and the free adsorbate, and is negative for binding. A member that reacted in every start, or in effect in its lowest structure, is missing. Reactions weren't searched for and no barrier was calculated, so a member with no remark on a lower product may be only metastable too. Members can also differ in their cell, as each one's coverage shows, and unlike surfaces in their slab's thickness and in how fully they're ended. The methods beyond DFT are single points on r²SCAN+rVV10's structures. The RPA takes the whole slab and PBEsol's orbitals, and rSE adds renormalised single excitations. A CCSD(T)-corrected value is RPA+rSE's on the slab, or failing that r²SCAN+rVV10's, plus CCSD(T)'s difference from it on a capped cluster."], "members": [{"member": "BCl3", "note": "0.8 per nm²; B bonded to the surface's O at 1.40 Å, hydrogen-bonded, with 1 O–H bond of the slab opened, reaching below the outermost atoms; in r²SCAN+rVV10 its class is unchecked against measurements; in RPA+rSE its class is unchecked against measurements", "RPA+rSE": -2.1, "RPA": -1.98, "r²SCAN+rVV10": -2.25, "rev-vdW-DF2": -1.99, "RPBE-D3": -1.75, "HSE06-D3": -2.41, "ωB97M-V": -2.25}, {"member": "AlCl3", "note": "0.8 per nm²; Al bonded to the surface's O at 1.75 Å, hydrogen-bonded, with 1 O–H bond of the slab opened, reaching below the outermost atoms; counted from the monomer, though its vapour can be largely dimers; in r²SCAN+rVV10 its class is unchecked against measurements; in RPA+rSE its class is unchecked against measurements", "RPA+rSE": -2.81, "RPA": -2.68, "r²SCAN+rVV10": -2.95, "rev-vdW-DF2": -2.64, "RPBE-D3": -2.47, "HSE06-D3": -3.13, "ωB97M-V": -2.9}], "agreement": {"margin": 0.05, "all methods": {"on_each_member's_sign": {"agree": 2, "disagree": 0}, "on_each_pair's_order": {"agree": 1, "disagree": 0}}, "RPA against RPA+rSE": {"on_each_member's_sign": {"agree": 2, "disagree": 0}, "on_each_pair's_order": {"agree": 1, "disagree": 0}, "mean_difference": 0.125, "mean_absolute_difference_as_percent_of_the_mean_size": 5.1, "mean_absolute_difference_in_changes_between_members_as_percent_of_their_mean_size": 1.4}, "r²SCAN+rVV10 against RPA+rSE": {"on_each_member's_sign": {"agree": 2, "disagree": 0}, "on_each_pair's_order": {"agree": 1, "disagree": 0}, "mean_difference": -0.145, "mean_absolute_difference_as_percent_of_the_mean_size": 5.9, "mean_absolute_difference_in_changes_between_members_as_percent_of_their_mean_size": 1.4}, "rev-vdW-DF2 against RPA+rSE": {"on_each_member's_sign": {"agree": 2, "disagree": 0}, "on_each_pair's_order": {"agree": 1, "disagree": 0}, "mean_difference": 0.14, "mean_absolute_difference_as_percent_of_the_mean_size": 5.7, "mean_absolute_difference_in_changes_between_members_as_percent_of_their_mean_size": 8.5}, "RPBE-D3 against RPA+rSE": {"on_each_member's_sign": {"agree": 2, "disagree": 0}, "on_each_pair's_order": {"agree": 1, "disagree": 0}, "mean_difference": 0.345, "mean_absolute_difference_as_percent_of_the_mean_size": 14.1, "mean_absolute_difference_in_changes_between_members_as_percent_of_their_mean_size": 1.4}, "HSE06-D3 against RPA+rSE": {"on_each_member's_sign": {"agree": 2, "disagree": 0}, "on_each_pair's_order": {"agree": 1, "disagree": 0}, "mean_difference": -0.315, "mean_absolute_difference_as_percent_of_the_mean_size": 12.8, "mean_absolute_difference_in_changes_between_members_as_percent_of_their_mean_size": 1.4}, "ωB97M-V against RPA+rSE": {"on_each_member's_sign": {"agree": 2, "disagree": 0}, "on_each_pair's_order": {"agree": 1, "disagree": 0}, "mean_difference": -0.12, "mean_absolute_difference_as_percent_of_the_mean_size": 4.9, "mean_absolute_difference_in_changes_between_members_as_percent_of_their_mean_size": 8.5}}}]}